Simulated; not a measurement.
{"formula": "Sr2Rh2Ge", "space_group": "Fdd2", "property": "orbital make-up of the electronic states", "method": {"name": "r²SCAN, with Löwdin's projections of the states", "program": "our DFT code", "known_error": "In our tests on 61 crystals, our DFT code and VASP agreed within 0.05 eV on a centre and 1 point on a share nine times in ten, but another choice of orbitals often changes a share by 10 to 60% of itself, and typically moves a centre by 0.1 eV, or by 0.3 for an early metal's d and 0.7 for a metal's p."}, "notes": ["Our DFT code projects the states on free atoms' orbitals, made orthogonal by Löwdin's method, and our own script averages over energy, so counts and shares are approximate.", "A shell's centre is the mean energy of the middle 80% of its filled states, over all its element's atoms, and its marks are the means around their 10% and 90% points. Its count includes its share of the bonds, so a formally empty shell has one too.", "Energies are from the Fermi level, and states are counted down to −12 eV, or −17 for Ge 4s and Ge 4p. A shell may have gaps between its marks, so its centre is a mean and needn't be a level. Weight in a distant band can pull a mark far out, and the centre too.", "Densities of states are of both spins, and are converged to about 5%, except beside narrow peaks and in dips. Those at the Fermi level are averaged over about 0.1 eV, so beside a steep edge they take in its tail.", "The rest of the states lies in shells that aren't named, such as most elements' outer s, or in no orbital, as between the atoms. Most metals' empty p shells aren't projected on, so their neighbours' counts and shares take in part of that weight.", "The empty d shell of Sr is projected on for the shares, and not for the counts.", "The d shell of Sr is wide enough to take in part of the neighbours' states, so its weight at the Fermi level can be too high."], "values": {"filled_shells": {"Rh 4d": {"electrons_per_atom": 8.7, "centre_eV": -1.93, "lower_mark_eV": -3.4, "upper_mark_eV": -0.9}, "Ge 4s": {"electrons_per_atom": 1.5, "centre_eV": -8.94, "lower_mark_eV": -9.4, "upper_mark_eV": -5.6}, "Ge 4p": {"electrons_per_atom": 3.2, "centre_eV": -2.92, "lower_mark_eV": -4.3, "upper_mark_eV": -0.5}}, "states_at_the_fermi_level_per_eV_per_atom": 0.42, "mean_states_per_eV_per_atom_in_ranges_from_the_fermi_level": {"−1.5 to 0 eV": 0.87, "−0.3 to 0 eV": 0.46, "0 to 0.3 eV": 0.54, "0 to 1.5 eV": 0.47}, "shares_at_the_fermi_level_percent": {"Rh 4d": 39, "Ge 4p": 23, "Sr 4d": 23, "Ge 4s": 1, "the rest": 14}, "states_at_the_fermi_level_per_eV_per_atom_of_its_element": {"Sr 4d": 0.24, "Rh 4d": 0.41, "Ge 4s": 0.028, "Ge 4p": 0.49}}, "structure": {"cell": {"a": 10.41, "b": 15.026, "c": 5.941}, "sites": [["Sr", "16b", 0.0791, 0.2013, 0], ["Rh", "16b", 0.0942, 0.1299, 0.4917], ["Ge", "8a", 0, 0, 0.2963]], "relaxed_in": "r²SCAN", "starting_structure": "a guess, made by putting other elements into another crystal's structure, and relaxing or resizing it with learned potentials"}, "ground_state": {"method": "r²SCAN", "program": "our DFT code", "energy_above_hull_meV_per_atom": 0, "magnetic_order": "none"}, "notes_on_the_results": {"notes": ["Within 1.5 eV of the Fermi level the density of states, per eV and atom and averaged over about 0.1 eV, is highest (1.87) at the lower end of that range. Within 1.5 eV of the Fermi level it is lowest (0.25) at +0.65 eV."]}, "run_times": {"this_property": ["Our DFT code, r²SCAN single point with density of states, 2 runs (10 atoms, 7×7×7 k-mesh, 14×14×14 k-mesh for the density of states): 90 to 97 s each on 16 vCPUs (AMD EPYC).", "Of these, the runs added for the analysis of the shells (methods run: r²SCAN) used 26 vCPU-minutes.", "Of these, the runs added for the analysis of the Fermi level (methods run: r²SCAN) used 24 vCPU-minutes.", "A calculation may also rest on runs that weren't added for it."]}}